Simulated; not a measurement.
{"material": "R-3c RhF₃(01-12) on R-3c Al₂O₃(01-12)", "family": "junctions of semiconductors and insulators", "design": {"substrate": "Al2O3", "film": "RhF3", "fit": 1}, "method": "One abrupt interface between two stoichiometric slabs in vacuum, at 0 K, with the film strained to the substrate. Indices are on the axes of each space group's standard setting. Each crystal was relaxed beforehand in r²SCAN+rVV10 in VASP. The learned potential PET-MAD ranked its faces and endings, and with D3 chose the arrangement, and but for magnetic metals and some other magnets set the film's thinning and inner displacements and each slab's far face, which DFT holds as they are. r²SCAN+rVV10 in our DFT code (PAW, 480 eV, dipole correction) relaxed up to 6 Å on each side of the interface, and the same atoms of each slab alone, for up to three pairs of endings. The values are those of the pair with the highest work of separation less the cost of its two cuts, which is the potential's less what the bare slabs gain in DFT. Band edges are those of the unstrained bulk crystals in HSE06, plus any spin–orbit shift from r²SCAN in VASP, lined up by the atoms' potentials in each slab's middle, and followed to the interface along any field there.", "check_against_measurements": {"summary": "The valence offsets were compared with published measurements on 103 pairs, whatever face was measured, and the conduction offsets on 40, many of them derived from measured gaps. They were 0.91 and 0.93 eV off (root mean square). Half of the valence offsets were within 0.38 eV, but 19 missed by over 1 eV, and the worst by 3.9 eV. Sorted afterwards, those with a face that is said to be made neutral by a partly filled plane, or with a warning of a field, did no better than predicting no change, and those with a gap of over 6 eV were about 1.2 eV off. The work and the dipole are unchecked. About a fifth of the library was added after this comparison: most of its magnets, ordered alloys and semimetals, every crystal of over 24 atoms, and those with Pr, Nd or a noble gas.", "properties": {"valence offset": {"bar": "missed, with a mean error in a change of 0.92 eV, against a bar of 0.35 and 1.76 for predicting no change", "least_change_taken_as_resolved": "0.95 eV"}, "conduction offset": {"bar": "missed, with a mean error in a change of 0.70 eV, against a bar of 0.35 and 1.42 for predicting no change", "least_change_taken_as_resolved": "0.95 eV"}}}, "known_limit": "Our DFT code often warns that a k-mesh, which is shifted off Γ, lacks the crystal's symmetry. For 107 bulk crystals with that warning, the HSE06 gaps were within 0.1 eV of VASP's. Its effect on the slabs is untested.", "warnings": ["Nothing tests how far the two crystals would react in time, or whether this interface could be grown. Other faces, endings or oxygen contents can give very different values."], "caution": "Some of these results are doubtful; see the notes after them.", "substrate": {"formula": "Al2O3", "space_group": "R-3c", "lattice_lengths_A": [4.749, 4.749, 12.952], "face": "(01-12)", "cells_in_the_ending": 1, "outer_planes_before_relaxing": "O₂, Al₂ at 0.4 Å, O₂ at 1.1 Å, Al₂ at 1.8 Å", "on_the_relaxed_bare_face": "each element's outermost atom lies at a depth of 0.0 Å for O and 0.4 Å for Al", "hse06_gap_eV": 8.2, "r2scan_rvv10_gap_without_spin_orbit_coupling_eV": 7.18, "spin_orbit_coupling_included": false, "bare_ionisation_energy_eV": 8.26, "bare_electron_affinity_eV": 0.06}, "film": {"formula": "RhF3", "space_group": "R-3c", "lattice_lengths_A": [4.837, 4.837, 13.542], "face": "(01-12)", "cells_in_the_ending": 1, "outer_planes_before_relaxing": "F, F₂ at 1.2 Å, Rh₂ at 1.8 Å, F₂ at 2.4 Å (the cut goes through a plane of F₂, and leaves it partly filled, with F)", "on_the_relaxed_bare_face": "each element's outermost atom lies at a depth of 0.0 Å for F and 1.7 Å for Rh", "note": "The lattice lengths are the unstrained crystal's, and the bare levels the strained film's.", "hse06_gap_eV": 3.2, "r2scan_rvv10_gap_without_spin_orbit_coupling_eV": 1.43, "spin_orbit_coupling_included": true, "bare_ionisation_energy_eV": 9.63, "bare_electron_affinity_eV": 6.43}, "fit": "1 cell of RhF₃(01-12) on 1 of Al₂O₃(01-12), with [2-1-10] along [2-1-10], in 24.3 Å² and 106 atoms; the film is strained by −1.8% and −3.6% in the plane and +0.9% along its normal", "values": {"valence_offset_eV": 0.82, "conduction_offset_eV": -4.18, "work_of_separation_J_per_m2": 1.77, "shortest_distance_across_A": 1.72, "interface_dipole_eV": 2.19, "alignment": "straddling (type I), with the lower conduction edge in RhF₃ and the higher valence edge in RhF₃"}, "standard_errors": {}, "definitions": {"valence_offset_eV": "The film's valence edge less the substrate's.", "conduction_offset_eV": "The film's conduction edge less the substrate's.", "work_of_separation_J_per_m2": "The energy to part the interface into two relaxed slabs, with the film still strained.", "shortest_distance_across_A": "The shortest distance between an atom of the substrate and one of the film.", "interface_dipole_eV": "How far joining raises the film's levels against the substrate's, from where a common vacuum level puts them."}, "search": ["the learned potential PET-MAD, with D3's dispersion, relaxed 32 placings, and has a work of separation of 1.79 J/m² for this one", "Al₂O₃ ends, before relaxing and in one cell of its face, in O₂, Al₂ at 0.4 Å, O₂ at 1.1 Å, Al₂ at 1.8 Å", "RhF₃ ends, before relaxing and in one cell of its face, in F, F₂ at 1.2 Å, Rh₂ at 1.8 Å, F₂ at 2.4 Å (the cut goes through a plane of F₂, and leaves it partly filled, with F)"], "other_endings": [], "bonding": "shortest distance across 1.72 Å (F–Al, the film's atom first); contacts within 1.17 times their covalent radii and 0.7 Å of both atoms' shortest: F–Al 4.1 per nm² at 1.72 Å, Rh–O 4.1 per nm² at 2.16 Å", "structure": {"cell_A": [[4.749, 0.0, 0.0], [0.0, 5.115, 0.0], [0.0, 0.0, 56.0]], "symbols": "O O Al Al O O Al Al O O O O Al Al O O Al Al O O O O Al Al O O Al Al O O O O Al Al O O Al Al O O O O Al Al O O Al Al O O F F F Rh Rh F F F F F F Rh Rh F F F F F F Rh Rh F F F F F F Rh Rh F F F F F F Rh Rh F F F F F F Rh Rh F F F F F F Rh Rh F F F", "substrate_atoms": 50, "positions_from_the_learned_potential_A": [[3.14, 1.02, 7.03], [3.98, 3.57, 7.03], [4.61, 0.12, 7.43], [2.51, 2.68, 7.44], [1.44, 4.15, 7.94], [0.93, 1.6, 7.94], [2.36, 0.47, 8.72], [0.02, 3.03, 8.72], [4.01, 4.85, 9.17], [3.11, 2.29, 9.17], [0.74, 3.12, 10.44], [1.64, 0.56, 10.44], [2.38, 2.35, 10.83], [4.75, 4.91, 10.83], [3.83, 1.23, 11.54], [3.29, 3.79, 11.54], [0.0, 2.68, 12.24], [2.37, 0.12, 12.24], [1.65, 1.91, 12.6], [0.73, 4.47, 12.6], [3.1, 0.21, 13.94], [4.02, 2.76, 13.94], [4.75, 4.55, 14.3], [2.37, 2.0, 14.3], [1.45, 3.44, 15.01], [0.92, 0.88, 15.01], [2.37, 4.88, 15.72], [0.0, 2.32, 15.72], [4.02, 4.11, 16.07], [3.1, 1.56, 16.07], [0.73, 2.41, 17.42], [1.65, 4.97, 17.42], [2.37, 1.64, 17.77], [4.75, 4.2, 17.77], [3.83, 0.53, 18.46], [3.29, 3.09, 18.48], [4.74, 1.97, 19.2], [2.39, 4.53, 19.21], [1.64, 1.2, 19.52], [0.73, 3.77, 19.56], [3.14, 4.67, 20.9], [4.02, 1.99, 20.87], [0.07, 3.87, 21.31], [2.34, 1.32, 21.21], [1.5, 2.74, 21.95], [1.0, 0.23, 22.05], [2.54, 4.2, 22.66], [4.71, 1.68, 22.69], [4.06, 3.33, 22.87], [3.25, 0.76, 23.35], [0.15, 0.4, 48.97], [2.52, 4.9, 47.99], [1.69, 2.35, 48.01], [0.93, 0.68, 47.29], [3.3, 3.24, 47.29], [4.06, 1.55, 46.62], [0.19, 4.1, 46.62], [2.56, 3.46, 45.47], [1.8, 0.9, 45.46], [0.27, 2.8, 44.33], [4.13, 0.24, 44.33], [3.38, 3.67, 43.68], [1.01, 1.11, 43.67], [1.75, 4.54, 43.01], [2.63, 1.98, 43.01], [0.19, 1.32, 41.88], [4.2, 3.88, 41.88], [2.63, 0.67, 40.74], [1.76, 3.22, 40.74], [1.01, 1.54, 40.08], [3.38, 4.1, 40.08], [4.13, 2.41, 39.42], [0.25, 4.98, 39.42], [2.57, 4.32, 38.28], [1.82, 1.76, 38.28], [0.26, 3.66, 37.14], [4.13, 1.1, 37.15], [3.38, 4.53, 36.48], [1.01, 1.97, 36.48], [1.75, 0.29, 35.83], [2.63, 2.85, 35.82], [0.19, 2.19, 34.69], [4.2, 4.75, 34.69], [2.63, 1.54, 33.55], [1.76, 4.09, 33.55], [1.01, 2.41, 32.89], [3.38, 4.97, 32.89], [4.13, 3.28, 32.23], [0.25, 0.73, 32.23], [2.57, 0.07, 31.09], [1.82, 2.63, 31.09], [0.26, 4.53, 29.95], [4.13, 1.97, 29.96], [3.37, 0.29, 29.28], [1.01, 2.83, 29.31], [1.74, 1.15, 28.64], [2.62, 3.71, 28.63], [0.19, 2.99, 27.54], [4.11, 0.52, 27.43], [2.7, 2.44, 26.26], [1.8, 5.05, 26.36], [1.04, 3.33, 25.81], [3.43, 0.75, 25.52], [4.13, 4.12, 25.2], [0.37, 1.64, 24.85], [1.74, 3.87, 24.15]], "relaxed_positions_A": [[3.14, 1.02, 7.03], [3.98, 3.57, 7.03], [4.61, 0.12, 7.43], [2.51, 2.68, 7.44], [1.44, 4.15, 7.94], [0.93, 1.6, 7.94], [2.36, 0.47, 8.72], [0.02, 3.03, 8.72], [4.01, 4.85, 9.17], [3.11, 2.29, 9.17], [0.74, 3.12, 10.44], [1.64, 0.56, 10.44], [2.38, 2.35, 10.83], [4.75, 4.91, 10.83], [3.83, 1.23, 11.54], [3.29, 3.79, 11.54], [0.0, 2.68, 12.24], [2.37, 0.12, 12.24], [1.65, 1.91, 12.6], [0.73, 4.47, 12.6], [3.1, 0.21, 13.94], [4.02, 2.76, 13.94], [4.75, 4.55, 14.3], [2.37, 2.0, 14.3], [1.45, 3.44, 15.01], [0.92, 0.88, 15.01], [2.37, 4.88, 15.72], [0.0, 2.32, 15.72], [4.02, 4.11, 16.07], [3.1, 1.56, 16.07], [0.73, 2.41, 17.42], [1.65, 4.97, 17.42], [2.37, 1.64, 17.77], [4.75, 4.2, 17.77], [3.83, 0.53, 18.47], [3.3, 3.08, 18.49], [4.74, 1.97, 19.2], [2.39, 4.53, 19.2], [1.64, 1.2, 19.53], [0.74, 3.76, 19.57], [3.14, 4.67, 20.92], [4.03, 1.98, 20.87], [0.07, 3.87, 21.31], [2.35, 1.32, 21.2], [1.51, 2.72, 21.96], [1.01, 0.23, 22.06], [2.54, 4.19, 22.66], [4.72, 1.68, 22.69], [4.07, 3.33, 22.88], [3.26, 0.76, 23.38], [0.14, 0.4, 48.98], [2.51, 4.91, 47.99], [1.68, 2.36, 48.02], [0.92, 0.68, 47.29], [3.29, 3.25, 47.3], [4.05, 1.56, 46.63], [0.19, 4.11, 46.63], [2.55, 3.47, 45.48], [1.79, 0.91, 45.47], [0.26, 2.81, 44.33], [4.13, 0.25, 44.34], [3.38, 3.68, 43.68], [1.01, 1.12, 43.68], [1.75, 4.55, 43.02], [2.62, 1.99, 43.02], [0.19, 1.33, 41.88], [4.19, 3.89, 41.88], [2.63, 0.68, 40.74], [1.75, 3.23, 40.75], [1.0, 1.55, 40.09], [3.38, 4.11, 40.09], [4.12, 2.42, 39.43], [0.25, 4.98, 39.42], [2.56, 4.32, 38.29], [1.82, 1.77, 38.29], [0.26, 3.67, 37.15], [4.13, 1.11, 37.15], [3.38, 4.54, 36.49], [1.0, 1.98, 36.49], [1.75, 0.3, 35.83], [2.62, 2.86, 35.83], [0.19, 2.2, 34.69], [4.19, 4.76, 34.69], [2.63, 1.54, 33.55], [1.75, 4.1, 33.56], [1.0, 2.42, 32.9], [3.38, 4.97, 32.9], [4.12, 3.29, 32.24], [0.25, 0.74, 32.23], [2.56, 0.08, 31.1], [1.82, 2.64, 31.1], [0.26, 4.53, 29.96], [4.13, 1.97, 29.96], [3.37, 0.29, 29.28], [1.0, 2.84, 29.32], [1.73, 1.16, 28.65], [2.62, 3.71, 28.63], [0.17, 3.0, 27.56], [4.12, 0.53, 27.45], [2.72, 2.44, 26.28], [1.81, 5.06, 26.38], [1.05, 3.34, 25.84], [3.44, 0.76, 25.53], [4.16, 4.13, 25.21], [0.39, 1.65, 24.9], [1.79, 3.87, 24.18]], "largest_force_eV_per_A": 0.021}, "notes_on_the_results": {"warnings": ["Alone, the slab of RhF₃ has states deep in its gap, as a face that isn't fully reconstructed does. Its bare levels, the dipole and the work may therefore be far from a real surface's, and so may the line-up where the crystals hardly bond."]}, "run_times": ["structure search with the learned potential PET-MAD and D3 (106 atoms): 195 s on 16 vCPUs (Intel Xeon).", "r²SCAN+rVV10 potentials and edges of a bulk crystal in our DFT code, 2 runs (8 to 10 atoms): 4 to 8 s each on 16 vCPUs (AMD EPYC).", "HSE06 band edges of a bulk crystal in our DFT code, 2 runs (8 to 10 atoms): 6 to 20 s each on 16 vCPUs (AMD EPYC, Intel Xeon).", "r²SCAN+rVV10 relaxation of a slab in our DFT code, 3 runs (50 to 106 atoms): 40 to 749 s each on 16 vCPUs (AMD EPYC, Intel Xeon).", "r²SCAN+rVV10 single point of a slab in our DFT code, 3 runs (50 to 106 atoms): 17 to 221 s each on 16 vCPUs (AMD EPYC, Intel Xeon)."]}